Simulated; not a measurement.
{"subject": "Segregation of S to the Σ7 (321)[-111] symmetric tilt boundary of Ir (fcc)", "series": ["Guests at the Σ7 (321)[-111] symmetric tilt boundary of Ir (fcc), in which the guest changes", "S at the grain boundaries of Ir (fcc), in which the boundary changes", "S at the Σ7 (321)[-111] symmetric tilt boundary of fcc metals, in which the host changes"], "method": "Plane-wave PAW r²SCAN, at a cutoff of 570 eV, with no spin–orbit coupling, zero-point energy or entropy. The periodic cell has 144 sites and one guest for every 0.83 nm² of the boundary, 8.6 Å from its images. Its size is fixed, and its second boundary, whose atoms are held, is 12.6 Å away. The learned potential PET-MAD proposed forms at the boundary from 62 starts. r²SCAN relaxed 7 of those forms, mostly the likeliest to be lowest. The perfect crystal, in a cell of 108 sites, was searched likewise. The starts had the guest both on sites and in holes, and an atom that it replaces goes to the perfect crystal. A guest beside a vacancy wasn't tried, and a large one may lie lower there. Relaxations ran to 0.015 eV/Å, looser than the program's default, on 5 k-points with a Gaussian smearing of 0.25 eV. Each energy is a single point on 29 k-points, at a smearing of 0.15 eV, with a search for lower electronic states, extrapolated to no smearing. In those the program solves a few k-points and interpolates to the rest, which isn't its default, and the search's trials take a coarser mesh. The other cells' meshes are about as dense. The other methods are such single points on r²SCAN's lowest structures, scaled to their own volume of Ir: PBEsol (330 eV, lengths × 0.9959) and RPBE (330 eV, lengths × 1.011). Neighbours are an element's atoms up to 1.25 times as far as its nearest. A segregation energy is a form's energy less that of the guest's lowest form in the perfect crystal, so a negative one means that the boundary binds it. Whether the guest would dissolve or precipitate isn't tested.", "known_errors": "In our tests on 14 cases in metals, twice the area moved the lowest segregation energy by 0.04 eV on average (6% of the mean size, and at most 0.20 eV), and the change in the work of separation by 0.05 eV on average (5% of the mean size, and at most 0.39 eV). Harder searches on other potentials found a form over 0.05 eV lower, in the bulk or at the boundary, in none of 40 random cases, and on the faces in 1 of 40.", "lab_check": "This sort missed its lab check, of segregation energies in metals. Differences between guests' enthalpies in one metal were off by 0.43 eV, or 139% of their measured size. The median of three of our higher-energy boundaries stood for a polycrystal. Ours is the lowest site's energy at 0 K, while a measurement is made hot, and averages over many sites.", "clean_boundary": {"method": "r²SCAN", "crystal": "fcc", "sigma": 7, "disorientation_deg": 38.21, "energy_J_m2": 1.521, "excess_volume_A": 0.28, "work_of_separation_J_m2": 4.77, "roomiest_hole_radius_A": 2.17, "roomiest_hole_radius_in_the_bulk_A": 1.92, "repeat_in_coincidence_cells": 1, "found_by": "A search of 1,725 trials on interatomic potentials, ranked by the learned PET-MAD, varied the grains' slide, the boundary's number of atoms and its repeat, at the crystal's composition. r²SCAN relaxed the lowest candidates, and this is the lowest of those that ended soundly, or the simplest that ties with it."}, "in_the_perfect_crystal": [{"form": "in place of Ir", "r²SCAN": {"site_without_the_guest": {"neighbours": "12 Ir at a mean 2.72 Å", "Voronoi_volume_A3": 14.2}, "guest_off_that_site_A": 0.62, "guest_to_neighbours_A": {"Ir": [2.34, 2.34, 2.34, 2.35, 2.83, 2.83, 2.83, 2.83]}, "guest_Voronoi_volume_A3": 14.2, "largest_move_of_the_host_A": 0.05, "guest_Bader_charge_e": -0.19}}], "at_the_boundary": [{"form": "in place of Ir, 0.3 Å from the plane (the roomiest site)", "such_places_per_nm2": 7.23, "r²SCAN": {"site_without_the_guest": {"neighbours": "10 Ir at a mean 2.72 Å", "Voronoi_volume_A3": 15.6}, "guest_off_that_site_A": 0.69, "guest_to_neighbours_A": {"Ir": [2.27, 2.38, 2.39, 2.41, 2.77, 2.83]}, "guest_Voronoi_volume_A3": 15.5, "largest_move_of_the_host_A": 0.17, "guest_Bader_charge_e": -0.24, "segregation_energy_eV": -2.04}}, {"form": "in place of Ir, 1.0 Å from the plane", "such_places_per_nm2": 7.23, "r²SCAN": {"site_without_the_guest": {"neighbours": "11 Ir at a mean 2.73 Å", "Voronoi_volume_A3": 15.2}, "guest_off_that_site_A": 0.85, "guest_to_neighbours_A": {"Ir": [2.26, 2.3, 2.38, 2.39]}, "guest_Voronoi_volume_A3": 15.7, "largest_move_of_the_host_A": 0.22, "guest_Bader_charge_e": -0.25, "segregation_energy_eV": -1.5}}, {"form": "in place of Ir, 0.5 Å from the plane", "such_places_per_nm2": 7.23, "r²SCAN": {"site_without_the_guest": {"neighbours": "9 Ir at a mean 2.62 Å", "Voronoi_volume_A3": 14.7}, "guest_off_that_site_A": 0.58, "guest_to_neighbours_A": {"Ir": [2.27, 2.32, 2.34, 2.42, 2.6]}, "guest_Voronoi_volume_A3": 14.7, "largest_move_of_the_host_A": 0.13, "guest_Bader_charge_e": -0.28, "segregation_energy_eV": -1.4}}, {"form": "in place of Ir, 1.0 Å from the plane", "such_places_per_nm2": 7.23, "r²SCAN": {"site_without_the_guest": {"neighbours": "12 Ir at a mean 2.78 Å", "Voronoi_volume_A3": 15.1}, "guest_off_that_site_A": 1.11, "guest_to_neighbours_A": {"Ir": [2.26, 2.27, 2.32, 2.32, 2.61]}, "guest_Voronoi_volume_A3": 15.4, "largest_move_of_the_host_A": 0.21, "guest_Bader_charge_e": -0.21, "segregation_energy_eV": -1.1}}, {"form": "interstitial, 0.5 Å from the plane", "such_places_per_nm2": 7.23, "r²SCAN": {"nearest_site_of_the_clean_cell_A": 2.11, "guest_to_neighbours_A": {"Ir": [2.27, 2.27, 2.28, 2.34, 2.34, 2.39, 2.67, 2.69, 2.72]}, "guest_Voronoi_volume_A3": 11.3, "largest_move_of_the_host_A": 0.19, "guest_Bader_charge_e": -0.32, "segregation_energy_eV": -0.92}}, {"form": "in place of Ir, 1.8 Å from the plane", "such_places_per_nm2": 7.23, "r²SCAN": {"site_without_the_guest": {"neighbours": "11 Ir at a mean 2.70 Å", "Voronoi_volume_A3": 14.7}, "guest_off_that_site_A": 0.74, "guest_to_neighbours_A": {"Ir": [2.33, 2.37, 2.39, 2.39, 2.85]}, "guest_Voronoi_volume_A3": 15.2, "largest_move_of_the_host_A": 0.09, "guest_Bader_charge_e": -0.25, "segregation_energy_eV": -0.76}}, {"form": "in place of Ir, 2.6 Å from the plane (the tightest site)", "such_places_per_nm2": 7.23, "r²SCAN": {"site_without_the_guest": {"neighbours": "12 Ir at a mean 2.70 Å", "Voronoi_volume_A3": 14.0}, "guest_off_that_site_A": 0.68, "guest_to_neighbours_A": {"Ir": [2.26, 2.32, 2.39, 2.4, 2.44, 2.8]}, "guest_Voronoi_volume_A3": 13.9, "largest_move_of_the_host_A": 0.19, "guest_Bader_charge_e": -0.2, "segregation_energy_eV": -0.18}}], "lowest_form": {"segregation_energy_eV": {"r²SCAN": -2.04, "PBEsol": -2.03, "RPBE": -1.82}, "agreement": "The methods agree on the sign. In r²SCAN, PBEsol and RPBE the boundary binds the guest. They span 0.22 eV, or 11% of the largest."}, "cohesion": {"method": "The cell is parted at the weakest cut that was found for the clean boundary (others may be as weak) by 13 Å of vacuum, with a dipole correction, and relaxed. The change in the work of separation is the guest's energy on the faces less that in its lowest form at the boundary (Rice and Wang's measure), so a positive one strengthens it and a negative one embrittles it. This is ideal brittle parting, with no plasticity, and it matters only as far as the guest gathers there. r²SCAN relaxed 4 of the potential's forms on the faces. Some places that would also draw an added Ir atom out of the perfect crystal aren't counted for an added guest.", "lab_check": "This sort passed its lab check, of the sign of a guest's effect on cohesion in metals. Most of those measurements are loose, and the size of the change is unchecked.", "with_the_guest_in_its_lowest_form_on_or_just_under_either_face": {"form": "added, 1.2 Å beyond the outermost plane of a face", "r²SCAN": {"guest_to_neighbours_A": {"Ir": [2.29, 2.29, 2.32]}, "largest_move_of_the_host_A": 0.1, "guest_Bader_charge_e": -0.31, "change_in_work_function_eV": 0.01, "segregation_energy_eV": -5.14}, "change_in_work_of_separation_eV_per_guest": {"r²SCAN": -3.1, "PBEsol": -2.91, "RPBE": -2.97}, "at_this_coverage": {"r²SCAN": {"J_m2": -0.6, "percent_of_the_clean_work": -12.5}}, "agreement": "The methods agree on the sign. In r²SCAN, PBEsol and RPBE it lowers the work of separation of the boundary. They span 0.19 eV, or 6% of the largest."}, "with_the_guest_left_where_that_cut_finds_it": {"form": "1.0 Å beyond the outermost plane of a face, with one Ir site left empty 1.8 Å away", "r²SCAN": {"site_without_the_guest": {"neighbours": "8 Ir at a mean 2.67 Å"}, "guest_off_that_site_A": 1.79, "guest_to_neighbours_A": {"Ir": [2.19, 2.2]}, "largest_move_of_the_host_A": 0.53, "guest_Bader_charge_e": -0.29, "change_in_work_function_eV": 0.12, "segregation_energy_eV": -4.01}, "change_in_work_of_separation_eV_per_guest": {"r²SCAN": -1.97, "PBEsol": -1.62, "RPBE": -1.89}, "at_this_coverage": {"r²SCAN": {"J_m2": -0.38, "percent_of_the_clean_work": -8.0}}, "agreement": "The methods agree on the sign. In r²SCAN, PBEsol and RPBE it lowers the work of this parting, which isn't the easiest. They span 0.35 eV, or 18% of the largest."}}, "structure": {"about": "The lowest form at the boundary, relaxed in r²SCAN, in Å, from the guest outwards. The boundary is normal to z.", "cell": [[8.88, -4.153, 0.0], [2.22, 8.306, 0.0], [0.0, 0.0, 25.233]], "atoms": "S 0.00 0.00 0.00; Ir -0.66 -1.19 1.82; Ir -1.61 1.74 -0.21; Ir 1.55 1.65 0.76; Ir 0.56 -2.33 -0.23; Ir -1.70 -0.02 -2.19; Ir -0.65 1.47 2.33; Ir 0.52 -1.48 -2.69; Ir 2.78 -1.15 -1.13; Ir 1.57 -0.04 2.82; Ir -2.99 0.12 1.22; Ir 0.53 3.06 -1.13; Ir 0.53 1.19 -3.16; Ir 2.75 1.46 -1.65; Ir -1.67 -2.65 -1.64; Ir -2.81 -2.41 0.86; Ir 3.68 0.12 1.20; Ir 1.59 -2.71 2.27; Ir -1.69 2.66 -2.66; Ir -3.92 -1.13 -1.08; Ir -0.75 -4.07 1.18; Ir -0.66 -0.34 4.35; Ir -2.85 2.99 1.71; Ir -3.89 1.48 -1.62; Ir 1.57 2.63 3.28; Ir 2.71 -0.31 -3.68; Ir 3.85 -2.40 0.86; Ir -2.88 -1.52 3.31; Ir -1.85 4.26 -0.58; Ir 0.50 -4.15 -2.15; Ir 2.59 -4.04 -0.57; Ir -1.70 -1.78 -4.19; Ir -0.64 -3.01 3.81; Ir -2.88 1.16 3.80; Ir -0.64 4.11 2.78; Ir -1.72 0.89 -4.73; Ir 2.74 -2.97 -3.15; Ir 3.79 -1.51 3.29; Ir 0.50 -0.59 -5.24; Ir 5.00 1.75 -0.22; Ir 0.50 3.85 -3.69; Ir -3.93 -0.31 -3.67; Ir 1.58 -1.82 4.83; Ir 4.95 0.00 -2.17; Ir -0.65 2.34 4.85; Ir 3.79 1.15 3.79; Ir 2.73 2.36 -4.18; Ir 1.57 0.86 5.37; Ir 0.50 -3.27 -4.73; Ir 1.56 -5.34 1.70; Ir 0.51 2.08 -5.72; Ir -3.93 2.36 -4.19; Ir 3.77 -4.20 2.78; Ir 1.56 -4.50 4.31; Ir -1.70 5.34 -3.15; Ir -2.87 3.82 4.31; Ir -1.72 3.56 -5.23; Ir -2.87 -0.62 5.87; Ir 2.73 -2.08 -5.72; Ir -2.84 5.59 2.27; Ir -0.63 -2.11 6.36; Ir 2.74 -5.63 -2.66; Ir 2.71 0.58 -6.27; Ir 4.94 0.88 -4.73; Ir -2.87 -3.30 5.36; Ir -0.65 0.55 6.91; Ir 3.79 -0.62 5.87; Ir 1.57 3.52 5.87; Ir -1.72 -0.92 -6.75; Ir -3.93 -2.08 -5.72; Ir -5.09 -1.82 4.83; Ir -2.86 2.05 6.36; Ir 3.78 -3.29 5.36; Ir -1.73 -3.58 -6.27; Ir -3.95 0.57 -6.27; Ir 2.73 -4.75 -5.23; Ir 1.58 -0.94 7.39; Ir 0.50 -2.39 -7.26; Ir -1.72 1.76 -7.26; Ir 3.80 2.04 6.36; Ir 0.49 0.28 -7.80; Ir 1.57 -3.61 6.90; Ir 2.72 3.25 -6.74; Ir -0.64 3.22 7.39; Ir 1.58 1.74 7.90; Ir -3.94 3.24 -6.75; Ir -2.86 -2.41 7.89; Ir 2.71 -1.20 -8.30; Ir 0.49 2.95 -8.29; Ir -2.87 4.71 6.90; Ir -2.86 0.26 8.43; Ir 4.94 1.76 -7.26; Ir -5.08 -0.94 7.39; Ir -0.63 -1.22 8.94; Ir 3.80 -2.41 7.89; Ir 2.71 -3.87 -7.79; Ir -1.73 4.44 -7.79; Ir 3.80 0.26 8.43; Ir -3.94 -1.20 -8.30; Ir -0.64 -3.89 8.43; Ir 2.70 1.46 -8.83; Ir -1.74 -2.70 -8.83; Ir -1.74 -0.03 -9.32; Ir -0.64 1.45 9.47; Ir -3.96 1.46 -8.83; Ir -2.86 2.94 8.94; Ir 0.49 -1.50 -9.83; Ir 1.58 -2.71 9.46; Ir 1.58 -0.04 9.96; Ir 0.48 -4.18 -9.32; Ir -1.73 2.65 -9.83; Ir 0.45 1.16 -10.34; Ir 4.92 -0.03 -9.32; Ir 1.59 -5.37 8.94; Ir -0.64 4.12 9.96; Ir 1.59 2.64 10.47; Ir -2.85 -1.51 10.46; Ir 2.67 -2.99 -10.34; Ir 2.68 -0.39 -10.89; Ir 3.81 -1.51 10.46; Ir -2.86 5.60 9.46; Ir -0.66 -2.99 10.98; Ir -2.88 1.16 10.98; Ir 3.80 -4.19 9.96; Ir 0.46 3.76 -10.89; Ir -0.65 -0.39 11.53; Ir -3.98 -0.39 -10.89; Ir -1.62 -1.64 -11.41; Ir 2.71 -5.65 -9.83; Ir 3.78 1.16 10.98; Ir -1.77 5.31 -10.34; Ir -1.80 0.87 -11.76; Ir 2.81 2.51 -11.41; Ir 0.42 -3.28 -11.76; Ir 1.70 -1.64 12.05; Ir -3.85 2.51 -11.41; Ir -0.52 2.51 12.05; Ir -2.87 3.76 11.53; Ir 1.57 -4.54 11.53; Ir 1.53 0.87 12.40; Ir 4.86 0.87 -11.76; Ir -4.96 -1.64 12.05; Ir -2.91 -3.28 12.40; Ir 3.75 -3.28 12.40"}, "run_times": ["relaxations with the learned potential PET-MAD, which propose the guest's sites, 3 runs (108 to 144 atoms): 92 to 274 s each on 16 vCPUs (AMD EPYC, Intel Xeon).", "r²SCAN relaxation, 4 runs (108 to 109 atoms): 135 to 284 s each on 8 vCPUs (AMD EPYC).", "r²SCAN single point, with a search for lower electronic states, in the DFT code, 2 runs (108 to 144 atoms): 302 to 1,833 s each on 16 vCPUs (AMD EPYC).", "r²SCAN single point, with a search for lower electronic states, in the DFT code (108 atoms): 52 s on one H100.", "PBEsol stresses of the perfect crystal, for its lattice, in the DFT code (1 atoms): 5 s on 16 vCPUs (AMD EPYC).", "PBEsol single point, with a search for lower electronic states, in the DFT code, 2 runs (108 atoms): 139 to 240 s each on 8 vCPUs (AMD EPYC).", "RPBE stresses of the perfect crystal, for its lattice, in the DFT code (1 atoms): 5 s on 16 vCPUs (AMD EPYC).", "RPBE single point, with a search for lower electronic states, in the DFT code, 2 runs (108 atoms): 145 to 187 s each on 8 vCPUs (AMD EPYC).", "r²SCAN relaxation, 13 runs (144 to 145 atoms): 318 to 1,874 s each on 16 vCPUs (AMD EPYC, Intel Xeon).", "r²SCAN single point, with a search for lower electronic states, in the DFT code, 11 runs (144 to 145 atoms): 55 to 109 s each on one H200.", "PBEsol single point, with a search for lower electronic states, in the DFT code, 5 runs (144 to 145 atoms): 20 to 38 s each on one H200.", "RPBE single point, with a search for lower electronic states, in the DFT code, 5 runs (144 to 145 atoms): 21 to 40 s each on one H200.", "r²SCAN relaxation, 3 runs (144 atoms): 19 to 39 s each on one H200."]}